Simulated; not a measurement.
{"property": "how strain changes a point defect's energies", "host": "α-quartz", "formula": "SiO2", "defect": "Al on a site of Si paired with B on a site of Si", "symbol": "Al_Si–B_Si", "method": "Plane-wave PAW DFT, in a supercell of 144 sites with one k-point away from Γ, Gaussian smearing of 0.01 eV and no symmetry, at 0 K and without vibrations, dispersion or spin–orbit coupling. Each charge starts from its own lowest site, structure and spin, which a search of many sites, rebonded shapes and random moves had found in r²SCAN and HSE06, without strain and with an older build. HSE06 relaxed the atoms to 0.005 eV/Å without strain, and to 0.01 at each strain of the series. DD-r²SCAN and r²SCAN each moved the atoms again, without strain. Each method has its own lattice and elastic constants, and its cutoff's middle is 510 eV in HSE06, 570 eV in DD-r²SCAN and 570 eV in r²SCAN. DD-r²SCAN is a dielectric-dependent global hybrid on r²SCAN, whose 41.7% of exact exchange is the inverse of r²SCAN's optical permittivity. G₀W₀ gives only the slope of the host's gap, on r²SCAN's orbitals and lattice and among 4×4×2 k-points, and warned that its gap or screening isn't converged. Each relaxed cell was searched for lower electronic states, with an open shell's net spin held. A strained one starts from the unstrained structure and magnetic order, so another form may come lower under strain. Dipoles come from the stress less the perfect supercell's, averaged over the defect's own symmetry. Charged formation energies have Kumagai and Oba's correction, with r²SCAN's static permittivity and its slope in the strain. Their dipoles take the band edge's own slope, in place of the program's estimated offset.", "known_error": "Against measurements, and as a share of their mean size, HSE06 missed the volumes of 12 dopants in Si, Ge, GaAs and diamond by 20% on average, the pressure shifts of 16 levels in Si, Ge, GaAs and InP by 19%, and the traceless dipoles of 6 defects in Si and diamond by 26%, with every clear sign right. Most of those levels' shifts are largely the band's own. No other host was checked, and so no oxide or nitride.", "definitions": "Strain and stress are positive in tension. The conventional cell's a lies along x and its b in the plane of x and y, and tensors are listed as xx, yy, zz, yz, xz and xy. The elastic dipole is minus the formation energy's slope in the strain, with the atoms' chemical potentials fixed. The relaxation volume is that energy's slope in the pressure, where 1 Å³ is 6.24 meV/GPa. It's the crystal's change of volume at a fixed number of sites. An atom's listed neighbours are only its nearest, and may leave out bonds that are over about a tenth longer. A charged defect's values depend on where its electrons go, and have the Fermi level tied to the valence band's top unless they name the conduction band. Where a strain splits either edge, dipoles and slopes take its mean, while the series takes the highest valence state and the lowest conduction one. Under biaxial strain the crystal is a film on the named plane with a free face, and under uniaxial stress a bar along the named direction with free sides, both by linear elasticity. Slopes are for the printed orientation under each equivalent plane or direction. The series takes at each sign the one that lowers the energy most, as if the defect could turn. Each charge is oriented and turned by itself, so the difference of two charges' printed slopes needn't be a level's. The values hold only for the printed form and its copies under the host's symmetry. Any form on an unlike site or along an unlike bond wasn't strained, though it can lie close in energy and have slopes of the other sign.", "notes": ["In this host relaxation volumes, and the slopes that follow from them, can depend on the supercell's size. In r²SCAN a larger supercell changed 5 of 14 tested states' relaxation volumes in this host by 12 to 26%.", "A charged state's volume from the pressure series' energies is rough in this host. A level that involves a strongly relaxed state can depend on the cell. ", "At the charge -2: In the search this pair lay above its separated parts at every Fermi level, so it isn't bound, and would last only while they can't move.", "By the search it can also take the charge 0 and +1, at which it wasn't strained.", "All the methods share a supercell and k-point that needn't have the host's symmetry. Where an unpaired electron has nearly equal orbitals to choose from, that can pick one or turn the dipole.", "In HSE06 the relaxation volume of the charge -2 is -3.0 Å³ by the energies at the two pressures, against -5.0 by the stress, so it's unsure or changes quickly with the volume."], "host_crystal": {"space_group": "P3_221", "a_b_c_Å": {"HSE06": [4.982, 4.982, 5.467], "DD-r²SCAN": [4.904, 4.904, 5.392], "r²SCAN": [4.919, 4.919, 5.416]}, "volume_per_atom_Å3": {"HSE06": 13.06, "DD-r²SCAN": 12.48, "r²SCAN": 12.61}, "bulk_modulus_GPa": {"HSE06": 32, "DD-r²SCAN": 36, "r²SCAN": 38}, "elastic_constants_in_HSE06_GPa": {"C11": 87, "C12": -3, "C13": 7, "C14": 20, "C24": -20, "C33": 94, "C44": 55, "C56": 20, "C66": 45}, "band_gap_eV": {"HSE06": 7.7, "DD-r²SCAN": 10.63, "r²SCAN": 6.61}, "gap_under_pressure_meV_per_GPa": {"HSE06": 105.0, "DD-r²SCAN": 129.0, "r²SCAN": 93.1, "G₀W₀": 77.2}, "dipole_to_add_per_unit_charge_for_the_conduction_band_in_HSE06_eV": [3.5, 3.5, 3.0, 0.0, 0.0, 0.0]}, "states": [{"charge": -1, "net_spin_μB": 1, "structure_in_HSE06": {"point_group_within_0.04_Å": "1", "in_words": "One B has 4 O at 1.43 to 1.54 Å, and lies 0.15 Å from a site of Si, which in the perfect crystal has 4 neighbours at a mean 1.61 Å. One Al has 4 O at 1.71 to 1.85 Å, and lies on a site of Si, which in the perfect crystal has 4 neighbours at a mean 1.61 Å. The host's other largest moves are O by 0.31 Å. The largest moments, in μB, are 0.80 on O.", "nearest_atoms_Å": ["Al -1.29 0.18 -0.92", "B 1.29 -0.11 0.92", "O 0.75 -1.33 1.44", "O 2.50 -0.38 0.19", "O 1.35 0.94 1.90", "O 0.36 0.49 -0.15", "O -1.01 -1.04 -2.07", "O -2.35 -0.30 0.34", "O -1.83 1.62 -1.68"]}, "Bader_charges_and_volumes_in_HSE06": "B +2.46 e and 1.1 Å³; Al +2.59 e and 3.5 Å³; the perfect host's O -1.68 e and 18.2 Å³; the perfect host's Si +3.35 e and 2.7 Å³", "elastic_dipole_eV": {"HSE06": [-0.3, 0.2, -1.2, -0.7, -0.8, -3.9], "DD-r²SCAN": [0.1, 0.2, -1.4, -0.6, -0.9, -3.6], "r²SCAN": [-0.3, 0.3, -1.9, -0.9, -1.4, -3.5]}, "relaxation_volume_Å3": {"HSE06": -1.8, "DD-r²SCAN": -1.3, "r²SCAN": -2.3}, "relaxation_volume_with_the_Fermi_level_at_the_conduction_band_Å3": {"HSE06": -18.6, "DD-r²SCAN": -22.0, "r²SCAN": -17.2}, "slopes_of_the_formation_energy": {"meV_per_%_of_biaxial_strain": {"(0 0 1)": {"HSE06": -1, "DD-r²SCAN": -5, "r²SCAN": -4}}, "meV_per_%_of_strain_under_uniaxial_stress": {"[1 0 0]": {"HSE06": 0, "DD-r²SCAN": -5, "r²SCAN": -1}, "[1 1 0]": {"HSE06": 32, "DD-r²SCAN": 32, "r²SCAN": 29}, "[0 1 0]": {"HSE06": -33, "DD-r²SCAN": -34, "r²SCAN": -33}}}}, {"charge": -2, "net_spin_μB": 0, "structure_in_HSE06": {"point_group_within_0.1_Å": "1", "in_words": "One B has 4 O at 1.40 to 1.50 Å, and lies on a site of Si, which in the perfect crystal has 4 neighbours at a mean 1.61 Å. One Al has 4 O at 1.70 to 1.76 Å, and lies 0.22 Å from a site of Si, which in the perfect crystal has 4 neighbours at a mean 1.61 Å. The host's other largest moves are O by 0.31 Å.", "nearest_atoms_Å": ["B 1.19 -0.15 0.85", "Al -1.19 0.08 -0.85", "O 0.35 0.30 -0.17", "O 2.58 -0.41 0.35", "O 0.73 -1.44 1.48", "O 1.27 0.85 1.97", "O -2.40 -0.43 0.30", "O -1.83 1.52 -1.62", "O -1.20 -1.13 -2.12"]}, "Bader_charges_and_volumes_in_HSE06": "B +2.46 e and 1.2 Å³; Al +2.59 e and 3.4 Å³", "elastic_dipole_eV": {"HSE06": [-0.1, -0.7, -2.5, 0.6, 0.0, -2.5], "DD-r²SCAN": [-0.2, -0.6, -3.0, 0.6, -0.1, -2.6], "r²SCAN": [-0.2, -0.5, -2.9, 0.5, -0.1, -2.4]}, "relaxation_volume_Å3": {"HSE06": -5.0, "DD-r²SCAN": -5.1, "r²SCAN": -4.4}, "relaxation_volume_with_the_Fermi_level_at_the_conduction_band_Å3": {"HSE06": -38.7, "DD-r²SCAN": -46.5, "r²SCAN": -34.3}, "slopes_of_the_formation_energy": {"meV_per_%_of_biaxial_strain": {"(0 0 1)": {"HSE06": 5, "DD-r²SCAN": 4, "r²SCAN": 0}}, "meV_per_%_of_strain_under_uniaxial_stress": {"[1 0 0]": {"HSE06": 1, "DD-r²SCAN": 2, "r²SCAN": 0}, "[1 1 0]": {"HSE06": 26, "DD-r²SCAN": 27, "r²SCAN": 24}, "[0 1 0]": {"HSE06": -20, "DD-r²SCAN": -23, "r²SCAN": -23}}}}], "levels": [{"transition": "(-1/-2)", "above_the_valence_band_eV": {"HSE06": 3.62, "DD-r²SCAN": 5.52, "r²SCAN": 2.81}, "growth_of_its_distance_from_the_valence_band_meV_per_GPa": {"HSE06": -20, "DD-r²SCAN": -24, "r²SCAN": -14}, "growth_of_its_distance_from_the_conduction_band_meV_per_GPa": {"HSE06": 125, "DD-r²SCAN": 153, "r²SCAN": 107}}], "agreement_of_the_methods": "Each of the defect's volumes and slopes has 3 methods. Of the 10 that aren't close to zero, they agree on every sign, and their range is a median 18% of the largest size. They agree on the order of the charges' volumes.", "series_in_HSE06": {"hydrostatic_pressure": {"volume_change_%": [-1.5, 0.0, 1.5], "pressure_GPa": [0.52, 0.0, -0.45], "band_gap_eV": [7.754, 7.702, 7.649], "charge_-1": {"change_in_formation_energy_meV": [-5, 0, 0], "mean_distance_from_B_to_its_4_nearest_O_Å": [1.462, 1.463, 1.464], "mean_distance_from_Al_to_its_4_nearest_O_Å": [1.744, 1.744, 1.745]}, "charge_-2": {"change_in_formation_energy_meV": [-12, 0, 5], "mean_distance_from_B_to_its_4_nearest_O_Å": [1.474, 1.475, 1.476], "mean_distance_from_Al_to_its_4_nearest_O_Å": [1.738, 1.739, 1.739]}, "(-1/-2)_above_the_valence_band_eV": [3.617, 3.624, 3.629]}, "biaxial_strain_on_(0 0 1)": {"strain_%": [-2.0, -1.0, 0.0, 1.0, 2.0], "stress_GPa": [-1.82, -0.88, 0.0, 0.78, 1.53], "volume_change_per_unit_strain": 1.85, "band_gap_eV": [7.834, 7.768, 7.702, 7.633, 7.55], "rise_of_the_valence_top_beyond_its_mean_slope_meV": [-1, -1, 0, 4, 21], "charge_-1": {"change_in_formation_energy_meV": [-2, 1, 0, -8, -31], "mean_distance_from_B_to_its_4_nearest_O_Å": [1.46, 1.462, 1.463, 1.464, 1.466], "mean_distance_from_Al_to_its_4_nearest_O_Å": [1.743, 1.744, 1.744, 1.745, 1.745]}, "charge_-2": {"change_in_formation_energy_meV": [-6, -2, 0, -5, -34], "mean_distance_from_B_to_its_4_nearest_O_Å": [1.474, 1.474, 1.475, 1.476, 1.476], "mean_distance_from_Al_to_its_4_nearest_O_Å": [1.737, 1.738, 1.739, 1.739, 1.739]}, "(-1/-2)_above_the_valence_band_eV": [3.621, 3.622, 3.624, 3.627, 3.621]}, "uniaxial_stress_along_[1 0 0]_unless_another_is_named": {"strain_%": [-1.0, 0.0, 1.0], "stress_GPa": [-0.8, 0.0, 0.8], "volume_change_per_unit_strain": 0.89, "band_gap_eV": [7.733, 7.702, 7.657], "rise_of_the_valence_top_beyond_its_mean_slope_meV": [0, 0, 13], "charge_-1": {"direction": ["[1 1 0]", null, "[0 1 0]"], "change_in_formation_energy_meV": [-30, 0, -48], "mean_distance_from_B_to_its_4_nearest_O_Å": [1.463, 1.463, 1.463], "mean_distance_from_Al_to_its_4_nearest_O_Å": [1.745, 1.744, 1.745]}, "charge_-2": {"direction": ["[1 1 0]", null, "[0 1 0]"], "change_in_formation_energy_meV": [-23, 0, -49], "mean_distance_from_B_to_its_4_nearest_O_Å": [1.475, 1.475, 1.475], "mean_distance_from_Al_to_its_4_nearest_O_Å": [1.739, 1.739, 1.739]}, "(-1/-2)_above_the_valence_band_eV": [3.631, 3.624, 3.624]}}, "run_times": ["HSE06 relaxation and search for lower states of the perfect supercell, in the DFT code (144 atoms): 24 s on one H200.", "HSE06 relaxation and search for lower states, in the DFT code, 2 runs (144 atoms): 29 to 31 s each on one H100.", "HSE06 relaxations and searches for lower states under strain of the perfect supercell, in the DFT code, 2 runs (144 atoms): 36 to 37 s each on one H100.", "HSE06 relaxations and searches for lower states under strain of the perfect supercell, in the DFT code, 2 runs (144 atoms): 38 to 68 s each on one H200.", "HSE06 relaxations and searches for lower states under strain, in the DFT code, 2 runs (144 atoms): 141 to 205 s each on one H100.", "DD-r²SCAN relaxation and search for lower states of the perfect supercell, in the DFT code (144 atoms): 47 s on one H200.", "DD-r²SCAN relaxation and search for lower states, in the DFT code, 2 runs (144 atoms): 36 to 54 s each on one H100.", "r²SCAN relaxation and search for lower states of the perfect supercell, in the DFT code (144 atoms): 97 s on 8 vCPUs (AMD EPYC).", "r²SCAN relaxation and search for lower states, in the DFT code, 2 runs (144 atoms): 124 to 188 s each on 8 vCPUs (AMD EPYC 9755)."]}